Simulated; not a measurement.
{"formula": "CoTi4Te4", "space_group": "Ibam", "property": "magnetic ground state among collinear orders", "method": {"name": "r²SCAN+rVV10", "program": "dft", "known_error": "On metals with no moment on V to Ni or in an f shell in our tests, it told rightly whether a magnet has a net moment or is an antiferromagnet in 4 of 7, gave moments to 7 of 18 that have no magnetic order, and made weak magnets' moments several times too large. Its competing phases and elements may have used any of our builds. Put on one zero, their energies agreed within 0.13 meV per atom in nine of ten, but about one magnetic run in fifty ended in another state."}, "notes": ["The moments are spins alone, and a site's is that within a sphere whose radius is about 0.4 of its atom's shortest bond.", "A label such as Ti1 counts that element's sites, in the structure's order.", "The values with spin–orbit coupling rest on a further run, with no atom moved and the spins started along c. All the others leave it out.", "The polarisation is averaged over about 0.1 eV.", "Moments that are too large can reverse the polarisation's sign, as they do in iron.", "In our tests, without rVV10, r²SCAN made most magnetic metals' net moments too large, a few by over half. A weak moment can be several times too large, and even a large one may not be real."], "caution": "Some of these results are doubtful; see the notes after them.", "structure": {"cell": {"a": 10.153, "b": 18.187, "c": 4.92}, "sites": [["Co", "4a", 0, 0, 0.25], ["Ti", "8j", 0.0838, 0.1126, 0], ["Ti", "8j", 0.2034, 0.953, 0], ["Te", "8j", 0.1434, 0.8058, 0], ["Te", "8j", 0.1516, 0.5808, 0]], "relaxed_in": "r²SCAN+rVV10", "starting_structure": "a guess, made by putting other elements into another crystal's structure, and relaxing or resizing it with learned potentials"}, "values": {"magnetic_order": "ferrimagnetic", "kind_of_order_is_decided_in_this_method": false, "net_moment_μB_per_formula_unit": 0.93, "magnetisation_T": 0.048, "site_moments_μB": {"Co": -0.19, "Ti1": 0.2, "Ti2": 0.22}, "spin_polarisation_at_fermi_level_percent": 79, "with_spin_orbit": {"sizes_of_spin_moments_μB": {"Co": 0.19, "Ti": 0.19}, "net_spin_moment_μB_per_formula_unit": 0.84}, "without_it_on_the_same_k_points": {"sizes_of_spin_moments_μB": {"Co": 0.19, "Ti": 0.19}, "net_spin_moment_μB_per_formula_unit": 0.83}, "list_of_orders": [{"order": "the ground state's order (spins opposed in all of the Co–Ti1 pairs at 2.53 Å, none of the Ti1–Ti2 pairs at 3.15 Å, none of the Ti1–Ti1 pairs at 4.43 Å, none of the Ti2–Ti2 pairs at 4.47 Å and none of the Ti1–Ti1 pairs at 6.51 Å)", "energy_meV_per_magnetic_atom": 0}, {"order": "spins opposed in all of the Co–Ti1 pairs at 2.53 Å, none of the Ti1–Ti2 pairs at 3.15 Å, none of the Ti1–Ti1 pairs at 4.43 Å, none of the Ti2–Ti2 pairs at 4.47 Å and all of the Ti1–Ti1 pairs at 6.51 Å", "energy_meV_per_magnetic_atom": 1.2}, {"order": "spins opposed in all of the Co–Ti1 pairs at 2.53 Å, none of the Ti1–Ti2 pairs at 3.15 Å, none of the Ti1–Ti1 pairs at 4.43 Å and half of the Ti2–Ti2 pairs at 4.47 Å (0.2 μB on only half of the Co and 0.2 μB on only 69% of the Ti)", "energy_meV_per_magnetic_atom": 2.4}]}, "ground_state": {"method": "r²SCAN+rVV10", "program": "dft", "energy_above_hull_meV_per_atom": 54}, "notes_on_the_results": {"notes": ["By their coarse meshes of k-points, the list's energies can be several meV off.", "The crystal's relaxation began in space group Pbam with 36 atoms in the primitive cell, and ended within 0.03 Å of the higher symmetry of space group Ibam.", "The magnetic order is undecided, since the lowest states are too close to rank with confidence. One of them has opposed spins and no net moment, and the values are for another. Spins are parallel out to 2.46 Å, and opposed in all of the Co–Ti1 pairs at 2.54 Å and in all of the Co–Ti2 pairs at 2.55 Å. DFT often gives a metal weak moments that the real one lacks, so this one's may not be real.", "This is the lowest state found from 89 collinear starts. The list's distances and energies, per Co or Ti atom, are from rougher runs with fewer k-points, on the structure relaxed from parallel spins. Some spins of a parallel start turned over by themselves, so there is no relaxed parallel state to compare with. The list leaves out further states, from +2.4 up."]}}